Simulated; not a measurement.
{"material": "P2₁/c Ca₃WO₆(001) on Fm-3m GeTe(110)", "family": "junctions of semiconductors and insulators", "design": {"substrate": "GeTe Fm-3m", "film": "Ca3WO6", "fit": 1}, "method": "One abrupt interface between two stoichiometric slabs in vacuum, at 0 K, with the film strained to the substrate. Each crystal was relaxed beforehand in r²SCAN+rVV10 in VASP. The learned potential PET-MAD ranked its faces and endings, and with D3 chose the arrangement, and but for a ferromagnet set the film's thinning and inner displacements and each slab's far face, which DFT holds as they are. r²SCAN+rVV10 in our DFT code (PAW, 480 eV, dipole correction) relaxed up to 6 Å on each side of the interface, and the same atoms of each slab alone, for up to three pairs of endings. The values are those of the pair with the highest work of separation less what its two cuts cost in the potential. Band edges are those of the unstrained bulk crystals in HSE06, plus any spin–orbit shift from r²SCAN in VASP, lined up by the atoms' potentials in each slab's middle, and followed to the interface along any field there.", "check_against_measurements": {"summary": "The valence offsets were compared with published measurements on 103 pairs, whatever face was measured, and the conduction offsets on 40, many of them derived from measured gaps. They were 0.91 and 0.93 eV off (root mean square). Half of the valence offsets were within 0.38 eV, but 19 missed by over 1 eV, and the worst by 3.9 eV. Sorted afterwards, those with a face that is said to be made neutral by a partly filled plane, or with a warning of a field, did no better than predicting no change, and those with a gap of over 6 eV were about 1.2 eV off. The work and the dipole are unchecked. About a fifth of the library was added after this comparison: most of its magnets, ordered alloys and semimetals, every crystal of over 24 atoms, and those with Pr, Nd or a noble gas.", "properties": {"valence offset": {"bar": "missed, with a mean error in a change of 0.92 eV, against a bar of 0.35 and 1.76 for predicting no change", "least_change_taken_as_resolved": "0.95 eV"}, "conduction offset": {"bar": "missed, with a mean error in a change of 0.70 eV, against a bar of 0.35 and 1.42 for predicting no change", "least_change_taken_as_resolved": "0.95 eV"}}}, "known_limit": "Where a line on other endings gives only their values, their warnings weren't printed. Such an ending may have a field, charge in its bands, next to no gap or rearranged atoms, as about half of those in a test of junctions did. Our DFT code often warns that a k-mesh, which is shifted off Γ, lacks the crystal's symmetry. For 107 bulk crystals with that warning, the HSE06 gaps were within 0.1 eV of VASP's. Its effect on the slabs is untested.", "warnings": ["Spin–orbit coupling may close or invert GeTe's gap, which these edges don't allow for, so they may be out by a few tenths of an eV.", "Nothing tests whether the two crystals would react, or whether this interface could be grown. Other faces, endings or oxygen contents can give very different values."], "substrate": {"formula": "GeTe", "space_group": "Fm-3m", "lattice_lengths_A": [5.945, 5.945, 5.945], "face": "(110)", "cells_in_the_ending": 1, "outer_planes_before_relaxing": "GeTe, GeTe at 2.1 Å", "hse06_gap_eV": 0.28, "spin_orbit_coupling_included": true, "bare_ionisation_energy_eV": 4.56, "bare_electron_affinity_eV": 4.28}, "film": {"formula": "Ca3WO6", "space_group": "P2_1/c", "lattice_lengths_A": [5.518, 5.811, 9.664], "face": "(001)", "cells_in_the_ending": 1, "outer_planes_before_relaxing": "Ca₂O, O at 0.4 Å, O₂ at 1.7 Å, CaW at 2.2 Å", "hse06_gap_eV": 4.62, "spin_orbit_coupling_included": true, "bare_ionisation_energy_eV": 6.29, "bare_electron_affinity_eV": 1.67}, "fit": "3 cells of Ca₃WO₆(001) on 4 of GeTe(110), with [010] along [001], in 100.0 Å² and 238 atoms; the film is strained by +2.3% and +1.6% in the plane and −1.1% along its normal", "values": {"valence_offset_eV": -4.17, "conduction_offset_eV": 0.16, "work_of_separation_J_per_m2": 0.88, "shortest_distance_across_A": 1.89, "interface_dipole_eV": -2.44, "alignment": "straddling (type I), with the lower conduction edge in GeTe and the higher valence edge in GeTe"}, "standard_errors": {}, "definitions": {"valence_offset_eV": "The film's valence edge less the substrate's.", "conduction_offset_eV": "The film's conduction edge less the substrate's.", "work_of_separation_J_per_m2": "The energy to part the interface into two relaxed slabs, with the film still strained.", "shortest_distance_across_A": "The shortest distance between an atom of the substrate and one of the film.", "interface_dipole_eV": "How far joining raises the film's levels against the substrate's, from where a common vacuum level puts them."}, "search": ["the learned potential PET-MAD, with D3's dispersion, relaxed 32 placings of 2 pairs of endings, and has a work of separation of 1.00 J/m² for this one", "GeTe ends, before relaxing and in one cell of its face, in GeTe, GeTe at 2.1 Å", "Ca₃WO₆ ends, before relaxing and in one cell of its face, in Ca₂O, O at 0.4 Å, O₂ at 1.7 Å, CaW at 2.2 Å"], "other_endings": ["in the same DFT with Ca₃WO₆ ending in O₂, CaW at 0.6 Å, O₂ at 1.1 Å, Ca₂O at 2.5 Å, which ranks 0.35 J/m² behind: valence offset −3.90 eV, conduction offset +0.44 eV, dipole −1.45 eV and work of separation 0.53 J/m²"], "bonding": "shortest distance across 1.89 Å (O–Ge, the film's atom first); contacts within 1.17 times their covalent radii and 0.7 Å of both atoms' shortest: O–Ge 3.0 per nm² at 1.89–1.90 Å, Ca–Te 7.0 per nm² at 3.07–3.50 Å, Ca–Ge 1.0 per nm² at 3.12 Å", "structure": {"cell_A": [[0.0, 5.945, 0.0], [-16.814, 0.0, 0.0], [0.0, 0.0, 56.0]], "symbols": "Ge Te Ge Te Ge Te Ge Te Ge Te Ge Te Ge Te Ge Te Ge Te Ge Te Ge Te Ge Te Ge Te Ge Te Ge Te Ge Te Ge Te Ge Te Ge Te Ge Te Ge Te Ge Te Ge Te Ge Te Ge Te Ge Te Ge Te Ge Te Ge Te Ge Te Ge Te Ge Te Ge Te Ge Te Ge Te Ge Te Ge Te Ge Te Ge Te Ge Te Ge Te Ge Te Ge Te Ge Te O O Ca W O O O Ca Ca O O O Ca W O O O Ca Ca O O O Ca W O O O Ca Ca O O O Ca W O O O Ca Ca O O O Ca W O O O Ca Ca O O O Ca W O O O Ca Ca O O O Ca W O O O Ca Ca O O O Ca W O O O Ca Ca O O O Ca W O O O Ca Ca O O O Ca W O O O Ca Ca O O O Ca W O O O Ca Ca O O O Ca W O O O Ca Ca O O O Ca W O O O Ca Ca O O O Ca W O O O Ca Ca O O O Ca W O O O Ca Ca O", "substrate_atoms": 88, "positions_from_the_learned_potential_A": [[-12.61, 0.17, 7.34], [-12.61, 2.89, 7.05], [-10.51, 3.04, 8.93], [-10.51, 5.88, 9.18], [-12.61, 0.19, 11.46], [-12.61, 2.92, 11.38], [-10.51, 2.97, 13.41], [-10.51, 0.0, 13.41], [-12.61, 0.0, 15.51], [-12.61, 2.97, 15.51], [-10.51, 2.97, 17.62], [-10.51, 0.0, 17.62], [-12.61, 0.0, 19.72], [-12.61, 2.97, 19.72], [-10.51, 2.97, 21.82], [-10.51, 0.0, 21.82], [-12.57, 0.16, 23.76], [-12.65, 2.92, 23.87], [-10.44, 2.91, 26.03], [-10.53, 0.03, 26.14], [-12.49, 5.72, 27.95], [-12.37, 3.03, 28.05], [-8.4, 0.17, 7.34], [-8.4, 2.89, 7.05], [-6.3, 3.04, 8.93], [-6.3, 5.88, 9.18], [-8.41, 0.19, 11.46], [-8.41, 2.92, 11.38], [-6.31, 2.97, 13.41], [-6.31, 0.0, 13.41], [-8.41, 0.0, 15.51], [-8.41, 2.97, 15.51], [-6.31, 2.97, 17.62], [-6.31, 0.0, 17.62], [-8.41, 0.0, 19.72], [-8.41, 2.97, 19.72], [-6.31, 2.97, 21.82], [-6.31, 0.0, 21.82], [-8.19, 0.1, 23.89], [-8.4, 2.92, 23.79], [-6.37, 3.14, 26.03], [-6.34, 0.0, 25.95], [-8.69, 0.17, 28.4], [-8.43, 3.05, 27.93], [-4.2, 0.17, 7.34], [-4.2, 2.89, 7.05], [-2.1, 3.04, 8.93], [-2.1, 5.88, 9.18], [-4.2, 0.19, 11.46], [-4.2, 2.92, 11.38], [-2.1, 2.97, 13.41], [-2.1, 0.0, 13.41], [-4.2, 0.0, 15.51], [-4.2, 2.97, 15.51], [-2.1, 2.97, 17.62], [-2.1, 0.0, 17.62], [-4.2, 0.0, 19.72], [-4.2, 2.97, 19.72], [-2.1, 2.97, 21.82], [-2.1, 0.0, 21.82], [-4.2, 0.11, 24.17], [-4.17, 2.93, 23.89], [-2.16, 3.14, 26.13], [-2.16, 5.93, 26.17], [-4.27, 0.37, 28.5], [-4.35, 3.03, 28.0], [-16.81, 0.17, 7.34], [-16.81, 2.89, 7.05], [-14.71, 3.04, 8.93], [-14.71, 5.88, 9.18], [-16.81, 0.19, 11.46], [-0.0, 2.92, 11.38], [-14.71, 2.97, 13.41], [-14.71, 0.0, 13.41], [0.0, 0.0, 15.51], [0.0, 2.97, 15.51], [-14.71, 2.97, 17.62], [-14.71, 0.0, 17.62], [0.0, 0.0, 19.72], [0.0, 2.97, 19.72], [-14.71, 2.97, 21.82], [-14.71, 0.0, 21.82], [-0.23, 0.15, 23.97], [-16.78, 2.92, 23.99], [-14.74, 2.97, 26.14], [-14.66, 0.01, 26.36], [-16.21, 0.38, 28.7], [-16.81, 2.99, 28.16], [-13.95, 2.36, 48.95], [-14.58, 4.91, 48.43], [-15.76, 0.95, 48.4], [-13.24, 3.74, 48.01], [-0.42, 2.63, 47.73], [-0.81, 5.24, 47.81], [-13.86, 3.34, 46.35], [-16.05, 4.18, 46.4], [-12.87, 1.03, 46.32], [-15.21, 0.54, 46.16], [-16.78, 2.39, 44.86], [-0.56, 5.66, 44.77], [-13.01, 3.73, 44.28], [-15.8, 0.8, 44.35], [-14.24, 1.82, 43.94], [-14.89, 5.12, 43.77], [-16.46, 1.11, 42.55], [-13.09, 0.43, 42.42], [-15.71, 3.4, 42.32], [-1.13, 4.08, 42.18], [-13.91, 2.14, 40.96], [-14.56, 4.79, 40.79], [-15.79, 0.79, 40.4], [-12.99, 3.76, 40.4], [-0.2, 2.72, 40.0], [-0.85, 5.37, 39.83], [-13.63, 3.43, 38.61], [-15.86, 4.12, 38.48], [-1.68, 1.14, 38.38], [-15.12, 0.46, 38.24], [-16.69, 2.4, 37.02], [-0.52, 5.7, 36.85], [-12.96, 3.76, 36.46], [-15.76, 0.79, 36.46], [-14.19, 1.82, 36.06], [-14.84, 5.12, 35.89], [-16.4, 1.12, 34.66], [-13.02, 0.43, 34.6], [-15.64, 3.4, 34.49], [-1.06, 4.08, 34.32], [-13.81, 2.09, 33.11], [-14.47, 4.82, 32.91], [-15.72, 0.82, 32.54], [-12.91, 3.74, 32.49], [-0.12, 2.71, 32.13], [-0.75, 5.39, 31.96], [-13.68, 3.35, 30.84], [-15.73, 4.17, 30.83], [-1.7, 1.24, 30.72], [-15.14, 0.44, 30.23], [-2.74, 2.36, 48.95], [-3.37, 4.91, 48.43], [-4.56, 0.95, 48.4], [-2.03, 3.74, 48.01], [-6.02, 2.63, 47.73], [-6.41, 5.24, 47.81], [-2.65, 3.34, 46.35], [-4.84, 4.18, 46.4], [-1.66, 1.03, 46.32], [-4.0, 0.54, 46.16], [-5.57, 2.39, 44.86], [-6.17, 5.66, 44.77], [-1.8, 3.73, 44.28], [-4.59, 0.8, 44.35], [-3.03, 1.82, 43.94], [-3.68, 5.12, 43.77], [-5.25, 1.11, 42.55], [-1.88, 0.43, 42.42], [-4.5, 3.4, 42.32], [-6.74, 4.08, 42.18], [-2.7, 2.14, 40.96], [-3.35, 4.79, 40.79], [-4.58, 0.79, 40.4], [-1.78, 3.76, 40.4], [-5.81, 2.72, 40.0], [-6.45, 5.37, 39.83], [-2.42, 3.43, 38.61], [-4.66, 4.12, 38.48], [-7.28, 1.14, 38.38], [-3.91, 0.46, 38.24], [-5.48, 2.4, 37.02], [-6.13, 5.7, 36.85], [-1.75, 3.76, 36.46], [-4.55, 0.79, 36.46], [-2.98, 1.82, 36.06], [-3.63, 5.12, 35.89], [-5.19, 1.12, 34.66], [-1.8, 0.44, 34.59], [-4.43, 3.39, 34.52], [-6.65, 4.06, 34.3], [-2.61, 2.11, 33.08], [-3.3, 4.79, 32.93], [-4.5, 0.82, 32.54], [-1.69, 3.78, 32.53], [-5.77, 2.68, 32.04], [-6.33, 5.35, 31.9], [-2.33, 3.42, 30.82], [-4.45, 4.16, 30.86], [-7.31, 1.25, 30.83], [-3.79, 0.42, 30.3], [-8.34, 2.36, 48.95], [-8.97, 4.91, 48.43], [-10.16, 0.95, 48.4], [-7.64, 3.74, 48.01], [-11.63, 2.63, 47.73], [-12.02, 5.24, 47.81], [-8.26, 3.34, 46.35], [-10.44, 4.18, 46.4], [-7.27, 1.03, 46.32], [-9.61, 0.54, 46.16], [-11.17, 2.39, 44.86], [-11.77, 5.66, 44.77], [-7.4, 3.73, 44.28], [-10.2, 0.8, 44.35], [-8.63, 1.82, 43.94], [-9.28, 5.12, 43.77], [-10.85, 1.11, 42.55], [-7.48, 0.43, 42.42], [-10.11, 3.4, 42.32], [-12.34, 4.08, 42.18], [-8.31, 2.14, 40.96], [-8.95, 4.79, 40.79], [-10.18, 0.79, 40.4], [-7.38, 3.76, 40.4], [-11.41, 2.72, 40.0], [-12.06, 5.37, 39.83], [-8.03, 3.43, 38.61], [-10.26, 4.12, 38.48], [-12.89, 1.14, 38.38], [-9.52, 0.46, 38.24], [-11.08, 2.4, 37.02], [-11.73, 5.7, 36.85], [-7.36, 3.76, 36.46], [-10.16, 0.79, 36.46], [-8.59, 1.82, 36.06], [-9.23, 5.12, 35.89], [-10.78, 1.11, 34.64], [-7.43, 0.44, 34.6], [-10.03, 3.38, 34.49], [-12.25, 4.07, 34.27], [-8.22, 2.1, 33.1], [-8.85, 4.85, 32.97], [-10.14, 0.77, 32.47], [-7.33, 3.8, 32.53], [-11.36, 2.66, 31.99], [-11.94, 5.31, 31.83], [-8.09, 3.38, 30.89], [-10.21, 4.09, 30.56], [-13.0, 1.17, 30.67], [-9.38, 0.28, 30.15]], "relaxed_positions_A": [[-12.61, 0.17, 7.34], [-12.61, 2.89, 7.05], [-10.51, 3.04, 8.93], [-10.51, 5.88, 9.18], [-12.61, 0.19, 11.46], [-12.61, 2.92, 11.38], [-10.51, 2.97, 13.41], [-10.51, 0.0, 13.41], [-12.61, 0.0, 15.51], [-12.61, 2.97, 15.51], [-10.51, 2.97, 17.62], [-10.51, 0.0, 17.62], [-12.61, 0.0, 19.72], [-12.61, 2.97, 19.72], [-10.51, 2.97, 21.82], [-10.51, 0.0, 21.82], [-12.55, 0.17, 23.77], [-12.65, 2.93, 23.9], [-10.43, 2.8, 26.0], [-10.55, -0.06, 26.04], [-12.47, 5.63, 27.9], [-12.34, 2.94, 28.04], [-8.4, 0.17, 7.34], [-8.4, 2.89, 7.05], [-6.3, 3.04, 8.93], [-6.3, 5.88, 9.18], [-8.41, 0.19, 11.46], [-8.41, 2.92, 11.38], [-6.31, 2.97, 13.41], [-6.31, 0.0, 13.41], [-8.41, 0.0, 15.51], [-8.41, 2.97, 15.51], [-6.31, 2.97, 17.62], [-6.31, 0.0, 17.62], [-8.41, 0.0, 19.72], [-8.41, 2.97, 19.72], [-6.31, 2.97, 21.82], [-6.31, 0.0, 21.82], [-8.19, 0.07, 23.87], [-8.41, 2.93, 23.8], [-6.36, 3.1, 25.99], [-6.36, 0.0, 25.95], [-8.74, 0.21, 28.37], [-8.42, 2.97, 27.91], [-4.2, 0.17, 7.34], [-4.2, 2.89, 7.05], [-2.1, 3.04, 8.93], [-2.1, 5.88, 9.18], [-4.2, 0.19, 11.46], [-4.2, 2.92, 11.38], [-2.1, 2.97, 13.41], [-2.1, 0.0, 13.41], [-4.2, 0.0, 15.51], [-4.2, 2.97, 15.51], [-2.1, 2.97, 17.62], [-2.1, 0.0, 17.62], [-4.2, 0.0, 19.72], [-4.2, 2.97, 19.72], [-2.1, 2.97, 21.82], [-2.1, 0.0, 21.82], [-4.18, 0.1, 24.2], [-4.15, 2.94, 23.9], [-2.19, 3.14, 26.1], [-2.15, 5.94, 26.24], [-4.25, 0.34, 28.46], [-4.36, 2.98, 28.0], [-16.81, 0.17, 7.34], [-16.81, 2.89, 7.05], [-14.71, 3.04, 8.93], [-14.71, 5.88, 9.18], [-16.81, 0.19, 11.46], [-0.0, 2.92, 11.38], [-14.71, 2.97, 13.41], [-14.71, 0.0, 13.41], [0.0, 0.0, 15.51], [0.0, 2.97, 15.51], [-14.71, 2.97, 17.62], [-14.71, 0.0, 17.62], [0.0, 0.0, 19.72], [0.0, 2.97, 19.72], [-14.71, 2.97, 21.82], [-14.71, 0.0, 21.82], [-0.16, 0.13, 23.85], [-16.79, 2.92, 24.0], [-14.75, 2.94, 26.1], [-14.64, -0.06, 26.31], [-16.16, 0.35, 28.67], [-16.79, 2.92, 28.17], [-13.92, 2.37, 48.93], [-14.55, 4.93, 48.41], [-15.74, 0.97, 48.37], [-13.21, 3.75, 47.99], [-0.39, 2.65, 47.71], [-0.78, 5.26, 47.79], [-13.83, 3.36, 46.33], [-16.02, 4.2, 46.38], [-12.85, 1.05, 46.3], [-15.18, 0.56, 46.14], [-16.75, 2.4, 44.84], [-0.54, 5.67, 44.74], [-12.98, 3.75, 44.26], [-15.78, 0.82, 44.33], [-14.21, 1.84, 43.92], [-14.86, 5.13, 43.75], [-16.43, 1.13, 42.53], [-13.06, 0.45, 42.4], [-15.69, 3.42, 42.3], [-1.1, 4.1, 42.16], [-13.88, 2.16, 40.94], [-14.53, 4.81, 40.77], [-15.76, 0.8, 40.38], [-12.96, 3.77, 40.38], [-0.18, 2.74, 39.98], [-0.82, 5.39, 39.81], [-13.61, 3.45, 38.59], [-15.84, 4.13, 38.46], [-1.65, 1.16, 38.35], [-15.09, 0.48, 38.22], [-16.66, 2.42, 37.0], [-0.5, 5.72, 36.83], [-12.93, 3.78, 36.44], [-15.74, 0.8, 36.44], [-14.16, 1.84, 36.04], [-14.81, 5.13, 35.87], [-16.37, 1.13, 34.65], [-12.99, 0.44, 34.55], [-15.62, 3.42, 34.43], [-1.03, 4.12, 34.32], [-13.78, 2.12, 33.09], [-14.44, 4.85, 32.89], [-15.69, 0.83, 32.5], [-12.88, 3.76, 32.47], [-0.07, 2.75, 32.15], [-0.74, 5.42, 31.95], [-13.64, 3.37, 30.83], [-15.7, 4.18, 30.79], [-1.66, 1.24, 30.59], [-15.09, 0.45, 30.23], [-2.71, 2.37, 48.93], [-3.34, 4.93, 48.41], [-4.53, 0.97, 48.37], [-2.0, 3.75, 47.99], [-5.99, 2.65, 47.71], [-6.38, 5.26, 47.79], [-2.62, 3.36, 46.33], [-4.81, 4.2, 46.38], [-1.64, 1.05, 46.3], [-3.98, 0.56, 46.14], [-5.54, 2.4, 44.84], [-6.14, 5.67, 44.74], [-1.77, 3.75, 44.26], [-4.57, 0.82, 44.33], [-3.0, 1.84, 43.92], [-3.65, 5.13, 43.75], [-5.22, 1.13, 42.53], [-1.85, 0.45, 42.4], [-4.48, 3.42, 42.3], [-6.71, 4.1, 42.16], [-2.68, 2.16, 40.94], [-3.32, 4.81, 40.77], [-4.55, 0.8, 40.38], [-1.75, 3.77, 40.38], [-5.78, 2.74, 39.98], [-6.42, 5.39, 39.81], [-2.4, 3.45, 38.59], [-4.63, 4.13, 38.46], [-7.25, 1.16, 38.35], [-3.88, 0.48, 38.22], [-5.45, 2.42, 37.0], [-6.1, 5.72, 36.83], [-1.72, 3.78, 36.44], [-4.53, 0.8, 36.44], [-2.95, 1.84, 36.04], [-3.6, 5.13, 35.87], [-5.16, 1.13, 34.64], [-1.78, 0.45, 34.55], [-4.4, 3.41, 34.47], [-6.62, 4.08, 34.3], [-2.61, 2.16, 33.11], [-3.27, 4.82, 32.91], [-4.45, 0.85, 32.49], [-1.67, 3.8, 32.52], [-5.73, 2.72, 32.03], [-6.31, 5.39, 31.89], [-2.3, 3.41, 30.82], [-4.42, 4.19, 30.82], [-7.28, 1.29, 30.76], [-3.73, 0.42, 30.28], [-8.31, 2.37, 48.93], [-8.94, 4.93, 48.41], [-10.13, 0.97, 48.37], [-7.61, 3.75, 47.99], [-11.6, 2.65, 47.71], [-11.99, 5.26, 47.79], [-8.23, 3.36, 46.33], [-10.41, 4.2, 46.38], [-7.24, 1.05, 46.3], [-9.58, 0.56, 46.14], [-11.14, 2.4, 44.84], [-11.75, 5.67, 44.74], [-7.38, 3.75, 44.26], [-10.17, 0.82, 44.33], [-8.61, 1.84, 43.92], [-9.25, 5.13, 43.75], [-10.82, 1.13, 42.53], [-7.45, 0.45, 42.4], [-10.08, 3.42, 42.3], [-12.31, 4.1, 42.16], [-8.28, 2.16, 40.94], [-8.92, 4.81, 40.77], [-10.15, 0.8, 40.38], [-7.35, 3.77, 40.38], [-11.39, 2.74, 39.98], [-12.03, 5.39, 39.81], [-8.0, 3.45, 38.59], [-10.23, 4.13, 38.46], [-12.86, 1.16, 38.35], [-9.49, 0.48, 38.22], [-11.06, 2.42, 37.0], [-11.7, 5.72, 36.83], [-7.33, 3.78, 36.44], [-10.13, 0.8, 36.44], [-8.56, 1.84, 36.04], [-9.2, 5.13, 35.87], [-10.75, 1.12, 34.63], [-7.4, 0.46, 34.56], [-10.01, 3.4, 34.42], [-12.23, 4.09, 34.27], [-8.19, 2.13, 33.09], [-8.81, 4.89, 32.98], [-10.1, 0.79, 32.43], [-7.3, 3.83, 32.51], [-11.3, 2.72, 32.01], [-11.92, 5.34, 31.82], [-8.07, 3.42, 30.89], [-10.19, 4.11, 30.49], [-12.98, 1.17, 30.6], [-9.36, 0.33, 30.17]], "largest_force_eV_per_A": 0.105}, "run_times": ["structure search with the learned potential PET-MAD and D3 (238 atoms): 636 s on 16 vCPUs (AMD EPYC).", "r²SCAN+rVV10 potentials and edges of a bulk crystal in our DFT code, 2 runs (2 to 20 atoms): 3 to 10 s each on 16 vCPUs (AMD EPYC, Intel Xeon).", "HSE06 band edges of a bulk crystal in our DFT code (2 atoms): 5 s on 16 vCPUs (AMD EPYC).", "HSE06 band edges of a bulk crystal in our DFT code (20 atoms): 14 s on 60 vCPUs (Intel Xeon).", "r²SCAN+rVV10 relaxation of a slab in our DFT code, 2 runs (238 atoms): 2,378 to 3,538 s each on 60 vCPUs (AMD EPYC).", "r²SCAN+rVV10 single point of a slab in our DFT code, 2 runs (238 atoms): 499 to 545 s each on 60 vCPUs (AMD EPYC).", "r²SCAN+rVV10 relaxation of a slab in our DFT code, 3 runs (88 to 150 atoms): 141 to 278 s each on 16 vCPUs (AMD EPYC).", "r²SCAN+rVV10 single point of a slab in our DFT code, 3 runs (88 to 150 atoms): 111 to 118 s each on 16 vCPUs (AMD EPYC, Intel Xeon)."]}